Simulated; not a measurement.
{"property": "ideal tensile strength", "host": "Ni", "host_structure": "fcc", "load": "tension along [1 0 0]", "series": ["Ideal strengths of fcc Ni", "The ideal strength of fcc crystals in tension along [1 0 0]"], "definition": "The crystal is stretched along [1 0 0], which is z, with its atoms and the other five stresses relaxed. The x axis is along [0 1 0]. The ideal strength is the first peak of the true stress against the engineering strain, along a path that keeps the cell's periodicity and the symmetry that the load leaves. It is an upper bound for a crystal with no defects, and real ones usually fail far below it.", "method": "PBEsol, r²SCAN and RPBE each relaxed the crystal and followed its own path, in VASP 6.6.1 (a patched build), in a cell of 1 atom with 27,000 k-points and Methfessel–Paxton smearing of 0.16 eV. All values are from plane waves to 600 eV and the PAW dataset Ni_sv_GW. Stresses were corrected for the basis's Pulay stress. An optimiser of ours relaxed whatever the load's symmetry leaves free, until what was left should change the stress by about 1% or 0.02 GPa, though a point, even the peak, can be some 6% high where the crystal is about to give way. The highest point was then nudged, within that symmetry, and relaxed again more tightly. A fall of under 2% or 0.12 GPa isn't counted as a peak. The peak is the highest calculated point, so its strain can be off by half a step, and its stress can be about 2% low. The runs had collinear spin, from a ferromagnetic start. PBEsol's path was tested near its highest stress, and further back if it was unstable there. The test took the phonons by finite displacements (Phonopy), at the 32 wavevectors of a supercell of 32 atoms with 216 k-points, and long waves in every direction from the elastic constants under that stress. It misses instabilities at other wavevectors, and any that has healed by that strain. Wavevectors are in the conventional cell's reciprocal vectors. There is no spin–orbit coupling, zero-point motion or temperature.", "known_errors": "On the cases calculated so far, the main method missed its check against published measurements, most of them taken from abstracts or at second hand: the limit in tension should be at least the strength of the best whiskers, nanowires and sheets, and was 2.4 times that at the median of 31 axes. But it was over 10% below in 5, mostly fcc metals along [1 1 0], whose measurements are themselves doubtful. Over all, the order was right in 84% of the pairs whose measurements differ by over 30%. In a sample of cases, a finer k-mesh with less smearing moved most peaks by under 1%, but several metals' by up to 7%. Where a curve pauses, the mesh can also decide whether that pause counts as the first peak, and so change the value severalfold. Single points in a second code, our DFT code, on the same structures gave most peak stresses within 2%, and all over 1 GPa within 6%. A metal's first slope is less certain than its peak. r²SCAN overstates ferromagnetic metals' moments, so PBEsol is the main method here.", "peak_stress_GPa": {"PBEsol": 41.2, "r2SCAN": 39.7, "RPBE": 32.7}, "agreement": "The methods span 8.5 GPa, or 22% of their mean size.", "strain_at_the_peak_percent": {"PBEsol": 37.5, "r2SCAN": 32.5, "RPBE": 35.0}, "how_the_path_ends": {"PBEsol, r2SCAN and RPBE": "The stress passes through a smooth peak."}, "earlier_instability": "In PBEsol the path becomes unstable at about 14.8% strain and 26.9 GPa, which is 65% of its highest stress, by a long elastic wave that runs along about (0.7, -0.7, 0) in x, y and z and moves the atoms along (0.7, 0.7, 0). Beyond that the crystal would leave this path. It may fail there, or turn into a less symmetric form that carries more, which wasn't followed.", "peak_stress_over_modulus_under_this_load_PBEsol": 0.221, "unstrained_crystal": {"space_group": "Fm-3m (225)", "conventional_cell_to_which_the_indices_refer": {"PBEsol": {"a_ang": 3.465}, "r2SCAN": {"a_ang": 3.476}, "RPBE": {"a_ang": 3.554}}, "modulus_under_this_load_from_the_elastic_constants_PBEsol_GPa": 187, "the_same_from_a_parabola_through_the_path's_first_three_points_PBEsol_GPa": 186, "structure_PBEsol": {"cell_ang": [[1.733, 1.733, 0.0], [0.0, 1.733, 1.733], [1.733, 0.0, 1.733]], "atoms_ang": ["Ni 0.000 0.000 0.000"]}}, "path_PBEsol": {"columns": ["strain_percent", "stress_GPa", "energy_meV_per_atom", "volume_change_percent", "strain_along_x_percent", "strain_along_y_percent", "the_Ni–Ni_bond_that_stretches_most_ang", "moment_muB_per_cell"], "rows": ["0.0 | 0.02 | 0.0 | 0.0 | 0.0 | 0.0 | 2.45 | 0.62", "1.0 | 1.93 | 0.6 | 0.3 | -0.4 | -0.4 | 2.458 | 0.62", "2.5 | 4.96 | 3.9 | 0.8 | -0.9 | -0.9 | 2.471 | 0.62", "5.0 | 10.0 | 15.9 | 1.7 | -1.6 | -1.6 | 2.493 | 0.63", "7.5 | 14.9 | 35.4 | 2.7 | -2.2 | -2.2 | 2.518 | 0.63", "10.0 | 19.5 | 61.9 | 3.9 | -2.8 | -2.8 | 2.543 | 0.63", "12.5 | 23.6 | 94.9 | 5.1 | -3.3 | -3.3 | 2.57 | 0.63", "15.0 | 27.1 | 133.3 | 6.4 | -3.8 | -3.8 | 2.597 | 0.63", "17.5 | 30.1 | 176.0 | 7.6 | -4.3 | -4.3 | 2.625 | 0.61", "20.0 | 32.6 | 222.5 | 8.8 | -4.8 | -4.8 | 2.654 | 0.59", "22.5 | 35.0 | 272.2 | 10.2 | -5.1 | -5.1 | 2.685 | 0.58", "25.0 | 37.1 | 324.9 | 11.8 | -5.4 | -5.4 | 2.716 | 0.58", "27.5 | 38.7 | 379.8 | 13.4 | -5.7 | -5.7 | 2.748 | 0.57", "30.0 | 39.9 | 436.6 | 15.1 | -5.9 | -5.9 | 2.78 | 0.58", "32.5 | 40.7 | 494.6 | 16.7 | -6.2 | -6.2 | 2.813 | 0.58", "35.0 | 41.1 | 553.2 | 18.4 | -6.3 | -6.3 | 2.847 | 0.59", "37.5 | 41.2 | 612.0 | 20.1 | -6.5 | -6.5 | 2.881 | 0.59", "40.0 | 41.1 | 670.5 | 21.9 | -6.7 | -6.7 | 2.915 | 0.6", "42.5 | 40.7 | 728.3 | 23.6 | -6.9 | -6.9 | 2.95 | 0.6", "45.0 | 39.8 | 785.1 | 25.4 | -7.0 | -7.0 | 2.985 | 0.61"]}, "tests_of_stability_PBEsol": {"columns": ["strain_percent", "lowest_phonon", "stiffness_of_the_softest_long_wave_GPa"], "rows": ["12.5 | 2.29 THz at q = (0, 0.5, -0.5) | 7.9", "15.0 | 1.69 THz at q = (0, 0.5, -0.5) | -0.6", "17.5 | 0.99 THz at q = (0, 0.5, -0.5) | -6.6", "20.0 | 0.80i THz at q = (0.5, 1, 0) | -11.5", "30.0 | 3.73i THz at q = (0.5, 1, 0) | -23.9"]}, "path_r2SCAN_strain_percent_and_stress_GPa": "0.0 0.01; 1.0 1.96; 2.5 4.94; 5.0 10.2; 7.5 15.2; 10.0 20.0; 12.5 24.4; 15.0 28.4; 17.5 31.8; 20.0 34.5; 22.5 36.5; 25.0 38.0; 27.5 39.0; 30.0 39.4; 32.5 39.7; 35.0 39.6; 37.5 39.2; 40.0 38.6", "path_RPBE_strain_percent_and_stress_GPa": "0.0 -0.05; 1.0 1.56; 2.5 4.04; 5.0 8.15; 7.5 12.2; 10.0 16.1; 12.5 19.4; 15.0 22.4; 17.5 24.8; 20.0 26.9; 22.5 28.6; 25.0 30.0; 27.5 31.1; 30.0 31.9; 32.5 32.4; 35.0 32.7; 37.5 32.6; 40.0 32.2; 42.5 31.6", "at_the_highest_stress_PBEsol": {"space_group": "I4/mmm (139)", "stresses_xx_yy_zz_yz_xz_xy_GPa_tension_positive": [0.01, 0.01, 41.2, 0.0, 0.0, 0.0], "bonds_in_the_cell_with_their_lengths_unstrained_and_here_ang": ["4 Ni–Ni: 2.45 to 2.88", "2 Ni–Ni: 2.45 to 2.29"], "structure": {"cell_ang": [[1.619, 1.619, 0.0], [0.0, 1.619, 2.382], [1.619, 0.0, 2.382]], "atoms_ang": ["Ni 0.000 0.000 0.000"]}}, "run_times": ["PBEsol relaxation of the crystal, in VASP (1 atoms): 154 s on 16 vCPUs (AMD EPYC).", "PBEsol relaxations along the path, in VASP (1 atoms): 971 s on 16 vCPUs (AMD EPYC).", "PBEsol phonons and stiffness of the unstrained crystal, in VASP (32 atoms): 4,421 s on 32 vCPUs (AMD EPYC).", "PBEsol phonons and stiffness of the strained crystal, in VASP, 5 runs (32 atoms): 4,748 to 8,006 s each on 32 vCPUs (AMD EPYC).", "r²SCAN relaxation of the crystal, in VASP (1 atoms): 160 s on 16 vCPUs (AMD EPYC).", "r²SCAN relaxations along the path, in VASP, 3 runs (1 atoms): 531 to 1,282 s each on 16 vCPUs (AMD EPYC).", "RPBE relaxation of the crystal, in VASP (1 atoms): 72 s on 16 vCPUs (AMD EPYC).", "RPBE relaxations along the path, in VASP, 2 runs (1 atoms): 258 to 1,221 s each on 16 vCPUs (AMD EPYC)."]}